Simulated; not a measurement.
{"material": "amorphous Si₅₈Sc₁₉Y₁₇Ti₆ oxide", "family": "silicate, aluminate and oxynitride glasses", "design": {"Al": 0, "Mg": 0, "Sr": 0, "La": 0, "Y": 17, "Sc": 19, "Ta": 0, "Ti": 6, "nitrogen": 0}, "nominal_atomic_percent": {"Si": 20.57, "Sc": 6.74, "Y": 6.03, "Ti": 2.13, "O": 64.54}, "method": "One small cell of this glass, which a learned potential quenched from the melt. r²SCAN in the DFT code relaxed the atoms without spin, in a cell whose volume the potential had set, and HSE06 was run on the result. A gap lies between a cell's highest filled and lowest empty levels at Γ, so tail and defect states count. The formation energy is from the elements' crystals and O₂ and N₂ molecules, with no correction. The quench is many orders of magnitude faster than any real melt's, and the glass has no hydrogen or pores, so a deposited film may be denser or lighter. This composition may crystallise or unmix when it is really melted.", "check_against_measurements": "None of these values has been checked against measurements.", "atoms_in_the_cell": {"O": 51, "Sc": 6, "Si": 17, "Ti": 1, "Y": 4}, "shows_crystalline_order": false, "formation_energy_ev_per_atom": -3.191, "r2scan_gap_ev": 4.148, "hse06_gap_ev": 5.557, "relaxation": {"converged": true, "steps": 7, "energy_change_ev": -0.114, "largest_force_left_ev_per_angstrom": 0.04}, "structure_from_the_learned_potential": {"cubic_cell_side_angstrom": 10.295, "positions_angstrom": {"O": [[8.412, 0.383, 7.945], [10.228, 5.307, 5.22], [3.188, 0.98, 8.108], [1.909, 9.043, 4.369], [4.124, 8.568, 7.029], [4.825, 2.589, 9.541], [2.704, 8.449, 9.191], [6.411, 7.479, 9.659], [2.148, 1.898, 0.628], [8.042, 5.349, 10.179], [4.427, 10.247, 4.958], [8.393, 6.856, 7.906], [3.123, 1.13, 3.088], [8.034, 2.237, 9.859], [2.089, 3.434, 7.859], [8.221, 1.859, 2.505], [0.553, 1.445, 2.807], [10.007, 3.886, 2.389], [1.084, 0.321, 6.313], [2.125, 3.554, 5.015], [8.022, 7.307, 4.19], [1.484, 8.061, 6.849], [4.137, 0.142, 10.238], [5.242, 7.737, 4.808], [9.515, 2.719, 4.684], [9.624, 8.776, 2.442], [9.594, 10.23, 10.29], [9.804, 8.608, 5.261], [5.026, 4.725, 0.558], [7.923, 10.004, 3.949], [3.595, 6.827, 1.252], [0.615, 4.293, 9.736], [5.779, 0.895, 2.886], [1.753, 9.833, 1.345], [8.915, 7.674, 0.179], [4.417, 2.997, 6.438], [2.956, 4.417, 2.041], [3.087, 6.164, 7.739], [5.864, 0.519, 8.305], [0.786, 6.272, 2.188], [6.571, 9.499, 6.297], [6.951, 1.935, 6.316], [4.242, 9.061, 2.454], [6.372, 4.254, 8.03], [3.016, 6.173, 4.39], [0.221, 1.766, 8.882], [7.455, 9.762, 1.39], [5.109, 5.247, 5.644], [9.774, 3.62, 7.231], [7.862, 4.612, 5.711], [5.227, 5.728, 3.033]], "Sc": [[1.476, 4.829, 3.595], [9.905, 5.29, 0.919], [2.028, 0.095, 9.614], [8.719, 6.637, 5.943], [3.168, 4.661, 6.391], [6.626, 3.749, 9.864]], "Si": [[1.037, 9.148, 5.699], [1.891, 1.04, 1.986], [5.104, 8.98, 5.817], [9.372, 3.98, 5.689], [4.668, 6.26, 4.467], [6.996, 0.554, 7.147], [4.557, 1.107, 9.003], [8.824, 8.654, 3.913], [9.021, 1.138, 9.26], [4.406, 0.115, 3.285], [7.853, 6.832, 9.429], [8.912, 9.094, 0.968], [7.329, 0.521, 2.679], [2.842, 7.756, 7.712], [4.235, 5.424, 1.776], [0.557, 3.327, 8.402], [9.62, 2.471, 3.073]], "Ti": [[6.158, 3.685, 6.412]], "Y": [[4.741, 8.409, 0.28], [3.017, 3.732, 10.101], [2.087, 7.989, 2.559], [2.747, 1.599, 5.909]]}}, "structure_relaxed_by_dft": {"cubic_cell_side_angstrom": 10.295, "positions_angstrom": {"O": [[8.413, 0.367, 7.941], [10.23, 5.295, 5.209], [3.197, 0.979, 8.117], [1.907, 8.938, 4.337], [4.069, 8.604, 6.997], [4.82, 2.605, 9.555], [2.692, 8.469, 9.179], [6.41, 7.469, 9.671], [2.119, 1.928, 0.649], [8.059, 5.352, 10.192], [4.424, 10.257, 4.929], [8.375, 6.825, 7.889], [3.125, 1.129, 3.071], [8.04, 2.254, 9.821], [2.105, 3.446, 7.9], [8.236, 1.839, 2.52], [0.554, 1.397, 2.836], [10.05, 3.84, 2.414], [1.101, 0.34, 6.199], [2.155, 3.558, 5.029], [8.033, 7.271, 4.166], [1.445, 8.092, 6.85], [4.103, 0.169, 10.259], [5.231, 7.742, 4.812], [9.518, 2.699, 4.704], [9.594, 8.776, 2.424], [9.569, 10.253, 0.004], [9.789, 8.618, 5.232], [5.059, 4.724, 0.574], [7.88, 9.971, 3.938], [3.603, 6.808, 1.222], [0.605, 4.283, 9.755], [5.773, 0.915, 2.861], [1.744, 9.848, 1.319], [8.91, 7.706, 0.139], [4.427, 3.031, 6.522], [2.991, 4.431, 2.064], [3.076, 6.199, 7.735], [5.876, 0.503, 8.381], [0.788, 6.232, 2.169], [6.529, 9.52, 6.325], [6.92, 1.948, 6.384], [4.254, 9.055, 2.442], [6.393, 4.312, 8.051], [3.027, 6.155, 4.395], [0.237, 1.759, 8.868], [7.433, 9.774, 1.374], [5.125, 5.249, 5.643], [9.806, 3.622, 7.235], [7.882, 4.594, 5.74], [5.243, 5.754, 3.037]], "Sc": [[1.53, 4.841, 3.594], [9.893, 5.229, 0.952], [2.046, 0.107, 9.593], [8.706, 6.59, 5.921], [3.184, 4.669, 6.397], [6.635, 3.75, 9.872]], "Si": [[1.032, 9.141, 5.656], [1.885, 1.037, 1.983], [5.078, 8.992, 5.809], [9.392, 3.97, 5.699], [4.673, 6.259, 4.471], [6.976, 0.554, 7.19], [4.551, 1.117, 9.023], [8.806, 8.635, 3.903], [9.031, 1.142, 9.242], [4.403, 0.114, 3.259], [7.853, 6.826, 9.417], [8.888, 9.103, 0.955], [7.317, 0.51, 2.673], [2.806, 7.776, 7.695], [4.266, 5.433, 1.782], [0.572, 3.333, 8.413], [9.637, 2.439, 3.104]], "Ti": [[6.165, 3.699, 6.452]], "Y": [[4.738, 8.409, 0.251], [3.028, 3.752, 10.13], [2.076, 7.981, 2.49], [2.772, 1.629, 5.918]]}}, "run_times": ["a learned potential's quench at 7 K/ps in LAMMPS, 4 melts to a run, 4 runs (398 to 400 atoms): 2,798 to 2,811 s each on 4 vCPUs (Intel Xeon).", "a learned potential's quench of 6 small cells in LAMMPS (79 atoms): 153 s on 4 vCPUs (Intel Xeon).", "r²SCAN relaxation, 6 runs (79 atoms): 37 to 131 s each on 16 vCPUs (Intel Xeon).", "r²SCAN single point, 6 runs (79 atoms): 7 to 12 s each on 16 vCPUs (Intel Xeon).", "HSE06 single point, 6 runs (79 atoms): 13 to 26 s each on 16 vCPUs (AMD EPYC, Intel Xeon)."]}